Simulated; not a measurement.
{"reaction": "Ru(CH3)Cp(CO)2 + SiH2 → Ru(SiH2CH3)Cp(CO)2", "what": "Insertion in the gas: SiH2 inserts into the Ru–CH3 bond.", "abbreviations": {"Cp": "cyclopentadienyl, C5H5"}, "about": "One reaction of two uncharged molecules in the gas. The first is a precursor for atomic layer or chemical vapour deposition, a fragment of one or the product of its earlier exchanges, and the other a co-reactant, etchant, by-product or radical that it may meet. Such reactions run where doses overlap, and are only analogues of those on a surface. The reaction was listed by rule, so the same pair may react faster in another way, and its molecules may never have been made. Each is taken as a monomer, though some, such as BH3 and many of Al's, dimerise. Formulas show which atoms are joined, and no multiple bonds.", "method": {"program": "PySCF 2.15.1, in Gaussian basis sets with density fitting. Elements beyond Kr have scalar-relativistic core potentials, and lighter ones no relativity.", "search": "The learned potential OrbMol-v2 searched each molecule's shapes, conformers and spins. It sought the path from random guesses with the bonds half made, and by drawing the free molecules together, and followed each saddle down on both sides. Isomers of one complex are taken to interconvert freely.", "structures": "The lowest few forms of each molecule and the lowest path's saddles were relaxed in ωB97X-D3(BJ), in def2-TZVP with def2-SVP on C and H. So were that path's intermediates, and the reactants' complex and the deepest one where the potential binds them by over 34 kJ/mol, in one whole spin. That functional also gave the harmonic vibrations (by finite differences), the dipoles, the Mayer bond orders and the Hirshfeld charges, whose free atoms are spherical, spin-restricted Hartree–Fock ones.", "energies": "Single points on those structures in def2-TZVPD, with no counterpoise correction. ωB97M-V is the main method, and each molecule has the spin that is lowest in it. Open shells are unrestricted, and so is a singlet saddle, pair's complex or molecule with a partly filled d shell, where ωB97X-D3(BJ) finds that lower. Those states were tested for stability only in that functional, from which the others start. The d⁰ molecules of Cr, Ru and Os were tested too, unless a doubt says otherwise, but are taken as open shells only where all four functionals prefer that by 8 kJ/mol or more, since exact exchange favours it. Other singlet molecules are restricted and untested. r²SCAN has no exact exchange, and usually puts barriers too low. Spin–orbit coupling is left out, but for the levels of free O, OH and halogen atoms, which are from separate first-order PBE0 runs in our DFT code.", "thermal_terms": "Ideal gases at 1 bar, of rigid rotors with unscaled harmonic vibrations, each in one conformer. The entropy of modes under about 100 cm⁻¹ is damped by Grimme's formula. All the methods share these terms."}, "known_errors": ["Against measurements on small molecules, ωB97M-V missed three of our five marks. Its reaction enthalpies are off by 7 kJ/mol on average (8%) in 27 cases with no transition metal, which passed, and by 20 (24%) in 14 with one, which missed. Its 16 rates of abstraction are off threefold on average, which passed. Its 12 other rates are off twentyfold, and their changes between like cases by 106%, which missed. The worst are its only two of transition metals: Ti(NMe2)4 with NH3 is ten million times too slow, for no known reason, and Fe(CO)4 with H2, which changes spin, 20,000 times too fast. Its 20 activation energies are off by 7 kJ/mol (42%), which missed. In that order CCSD(T), which lacks that Ti case, is off by 6%, 16%, elevenfold, eightfold and 21%. Four more cases have no calculated rate. Nearly all the rates are of silanes and germanes, and none is of Mo, W, Ru, Rh or Ir, nor of an exchange between centres, a silylation, an addition to an oxo or a transfer of O.", "In 47 random cases with a rate, most of them small, a separate search from other random starts gave one over ten times higher in 1 (2%), by 300,000 times, and over ten times lower in 2.", "DFT refines only the potential's lowest saddle for a stage, unless that fails. "], "molecules": {"Ru(CH3)Cp(CO)2": {"spin": "singlet", "reacting_bonds": ["Ru–C 2.12 Å, order 0.94"], "charges_e": ["Ru +0.33"], "dipole_D": 3.07, "symmetry_number": 1}, "SiH2": {"spin": "singlet", "dipole_D": 0.27, "symmetry_number": 2}, "Ru(SiH2CH3)Cp(CO)2": {"spin": "singlet", "reacting_bonds": ["Ru–Si 2.36 Å, order 0.87", "Si–C 1.88 Å, order 1.10"], "charges_e": ["Ru +0.25", "Si +0.15"], "dipole_D": 3.21, "symmetry_number": 1}}, "the_parted_bond_in_the_product": "Ru–C 3.63 Å, order 0.00", "reaction_enthalpy_at_298_K_kJ_mol": {"ωB97M-V": -349.0, "PW6B95-D3(BJ)": -356.9, "PBE0-D3(BJ)": -370.5, "r²SCAN-D4": -371.6, "range": "22.6 kJ/mol, 6% of their mean size", "signs": "agree"}, "of_which_zero_point_kJ_mol": 17.2, "reaction_entropy_at_298_K_J_mol_K": -165.0, "ωB97M-V_reaction_free_energy_at_1_bar_kJ_mol": {"100 °C": -286.9, "200 °C": -269.7, "300 °C": -252.6, "400 °C": -235.5}, "paths": [{"whole_spin": "singlet", "tries": 240, "path": "The lowest found, which DFT didn't confirm whole, so it has no rate. A lower one may exist.", "stages": [{"no_saddle_in_DFT": "The potential has one between the reactants' complex and the product. DFT converged one from it, but its descents didn't reach those minima.", "electronic_energy_of_the_potentials_saddle_over_the_free_reactants_kJ_mol": {"ωB97M-V": 45.7, "PW6B95-D3(BJ)": 22.7, "PBE0-D3(BJ)": 21.0, "r²SCAN-D4": 17.2, "range": "28.5 kJ/mol, 107% of their mean size", "signs": "agree"}}], "lowest_complexes_found": [{"what": "the reactants' complex", "enthalpy_over_the_free_reactants_at_298_K_kJ_mol": {"ωB97M-V": -58.8, "PW6B95-D3(BJ)": -69.3, "PBE0-D3(BJ)": -73.8, "r²SCAN-D4": -73.0, "range": "15.0 kJ/mol, 22% of their mean size", "signs": "agree"}, "entropy_at_298_K_J_mol_K": -158.7, "parting": ["Ru–C 2.14 Å, order 0.94"], "forming": ["Ru–Si 2.77 Å, order 0.42", "Si–C 4.58 Å, order 0.00"], "charge_on_the_first_reactants_atoms_e": 0.32}]}], "run_times": ["search over shapes, conformers and spins, with the learned potential OrbMol-v2, 3 runs (3 to 22 atoms): 13 to 166 s each on 4 vCPUs (AMD EPYC, Intel Xeon).", "ωB97X-D3(BJ) relaxations and vibrations, and single points in four functionals, in PySCF (19 atoms): 2,860 s on 8 vCPUs (AMD EPYC).", "ωB97X-D3(BJ) relaxations and vibrations, and single points in four functionals, in PySCF (3 atoms): 13 s on 4 vCPUs (AMD EPYC).", "ωB97X-D3(BJ) relaxations and vibrations, and single points in four functionals, in PySCF (22 atoms): 3,145 s on 16 vCPUs (AMD EPYC).", "search for a reaction's path, with the learned potential OrbMol-v2, 2 runs (22 atoms): 844 to 1,244 s each on 16 vCPUs (AMD EPYC, Intel Xeon).", "ωB97X-D3(BJ) saddle search and vibrations, and single points in four functionals, in PySCF (22 atoms): 9,851 s on 16 vCPUs (AMD EPYC).", "ωB97X-D3(BJ) relaxation of a complex, its vibrations, and single points in four functionals, in PySCF (22 atoms): 1,931 s on 16 vCPUs (AMD EPYC)."]}